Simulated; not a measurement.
{"formula": "Ba2SnOF6", "space_group": "Cc", "property": "orbital make-up of the electronic states", "method": {"name": "r²SCAN, with Löwdin's projections of the states", "program": "our DFT code", "known_error": "In our tests on 61 crystals, our DFT code and VASP agreed within 0.05 eV on a centre and 1 point on a share nine times in ten, but another choice of orbitals often changes a share by 10 to 60% of itself, and typically moves a centre by 0.1 eV, or by 0.3 for an early metal's d and 0.7 for a metal's p."}, "notes": ["Our DFT code projects the states on free atoms' orbitals, made orthogonal by Löwdin's method, and our own script averages over energy, so counts and shares are approximate.", "A shell's centre is the mean energy of the middle 80% of its filled states, over all its element's atoms, and its marks are the means around their 10% and 90% points. Its count includes its share of the bonds, so a formally empty shell has one too.", "What a shell has below the lowest energy that is counted, as in the 2s bands of N, O and F, is left out, so its count can be short.", "Energies are from the valence-band top, and states are counted down to −12 eV, or −17 for Ba 5p and Sn 5s. A shell may have gaps between its marks, so its centre is a mean and needn't be a level. Weight in a distant band can pull a mark far out, and the centre too.", "The shares of the highest filled and the lowest empty state are means over any states that are degenerate with them. Those within 0.3 eV can differ, since a flatter band nearby can outweigh that state.", "The rest of the states lies in shells that aren't named, such as most elements' outer s, or in no orbital, as between the atoms. At the lowest empty state it is so large that the named shells are a poor description. Most metals' empty p shells aren't projected on, so their neighbours' counts and shares take in part of that weight.", "The empty d shell of Ba is projected on for the shares, and not for the counts.", "The d shell of Ba is wide enough to take in part of the neighbours' states, so its weight in the filled states can be too high.", "These states are calculated without spin–orbit coupling, which would split Ba 5p and Sn 5p.", "The remaining notes are on the crystal's structure and ground state.", "The gap of a halide in r²SCAN is typically 25 to 35% too narrow, by our tests."], "values": {"filled_shells": {"Ba 5p": {"electrons_per_atom": 5.9, "centre_eV": -9.18, "lower_mark_eV": -9.4, "upper_mark_eV": -8.1}, "Sn 5s": {"electrons_per_atom": 0.6, "centre_eV": -6.31, "lower_mark_eV": -11.7, "upper_mark_eV": -4.1}, "Sn 5p": {"electrons_per_atom": 0.8, "centre_eV": -3.76, "lower_mark_eV": -5.0, "upper_mark_eV": -1.5}, "O 2p": {"electrons_per_atom": 5.1, "centre_eV": -1.08, "lower_mark_eV": -4.6, "upper_mark_eV": -0.1}, "F 2p": {"electrons_per_atom": 5.7, "centre_eV": -2.14, "lower_mark_eV": -4.1, "upper_mark_eV": -0.8}}, "shares_within_0.3_eV_of_the_valence_band_top_percent": {"O 2p": 73, "F 2p": 23, "Ba 5d": 1, "Sn 5p": 1, "the rest": 2}, "shares_within_0.3_eV_of_the_conduction_band_bottom_percent": {"Sn 5s": 37, "F 2p": 15, "O 2p": 7, "Ba 5d": 4, "the rest": 37}, "shares_of_the_highest_filled_state_percent": {"O 2p": 83, "F 2p": 14, "Ba 5d": 1, "the rest": 2}, "shares_of_the_lowest_empty_state_percent": {"Sn 5s": 34, "F 2p": 13, "O 2p": 6, "Ba 5d": 3, "the rest": 43}}, "structure": {"cell": {"a": 11.584, "b": 9.526, "c": 7.206, "beta": 126.39}, "sites": [["Ba", "4a", 0, 0.1172, 0], ["Ba", "4a", 0.2077, 0.3252, 0.6569], ["Sn", "4a", 0.3835, 0.0018, 0.5587], ["O", "4a", 0.3818, 0.0805, 0.8071], ["F", "4a", 0.0113, 0.1416, 0.379], ["F", "4a", 0.0715, 0.4003, 0.1879], ["F", "4a", 0.1883, 0.0905, 0.8976], ["F", "4a", 0.2838, 0.1834, 0.3826], ["F", "4a", 0.3218, 0.4603, 0.0492], ["F", "4a", 0.4918, 0.1723, 0.2355]], "relaxed_in": "r²SCAN", "starting_structure": "a guess, made by putting other elements into another crystal's structure, and relaxing or resizing it with learned potentials"}, "ground_state": {"method": "r²SCAN", "program": "our DFT code", "energy_above_hull_meV_per_atom": 4, "magnetic_order": "none"}, "notes_on_the_results": {"notes": ["The highest energy at which Ba 5p holds most of the states is −8.87 eV, and the next band begins 2.05 eV above that."]}, "run_times": {"this_property": ["Our DFT code, r²SCAN single point with density of states, 2 runs (20 atoms, 80 k-points, 810-point k-mesh for the density of states): 97 s to 1.8 min each on 16 vCPUs (AMD EPYC).", "Of these, the runs added for the analysis of the shells (methods run: r²SCAN) used 29 vCPU-minutes.", "Of these, the runs added for the analysis of the band edges (methods run: r²SCAN) used 26 vCPU-minutes.", "A calculation may also rest on runs that weren't added for it."]}}